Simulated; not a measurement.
{"formula": "EuMgSi2O6", "space_group": "C2/c", "property": "magnetic ground state among collinear orders", "method": {"name": "r²SCAN", "program": "dft", "known_error": "On compounds whose moments are Eu's in our tests, it told rightly whether a magnet has a net moment or is an antiferromagnet in 40 of 65, gave a net moment to 25 of the 51 antiferromagnets, and gave moments to all 6 that have no magnetic order. Its competing phases and elements may have used any of our builds. Put on one zero, their energies agreed within 0.13 meV per atom in nine of ten, but about one magnetic run in fifty ended in another state."}, "notes": ["The moments are spins alone, and a site's is that within a sphere whose radius is about 0.4 of its atom's shortest bond.", "r²SCAN can make the volume of a compound of divalent Eu 5% too small.", "r²SCAN puts europium's filled 4f states too high, so the real gap may be much wider than r²SCAN's."], "caution": "Some of these results are doubtful; see the notes after them.", "structure": {"cell": {"a": 9.834, "b": 9.176, "c": 5.292, "beta": 104.86}, "sites": [["Eu", "4e", 0, 0.1945, 0.25], ["Mg", "4e", 0, 0.5923, 0.25], ["Si", "8f", 0.2177, 0.0915, 0.7862], ["O", "8f", 0.114, 0.4198, 0.136], ["O", "8f", 0.1444, 0.2457, 0.7074], ["O", "8f", 0.1551, 0.0147, 0.0201]], "relaxed_in": "r²SCAN", "starting_structure": "a guess, made by putting other elements into another crystal's structure, and relaxing or resizing it with learned potentials"}, "values": {"magnetic_order": "ferromagnetic", "kind_of_order_is_decided_in_this_method": false, "net_moment_μB_per_formula_unit": 7.0, "magnetisation_T": 0.71, "site_moments_μB": {"Eu": 6.77}, "list_of_orders": [{"order": "parallel spins", "energy_meV_per_magnetic_atom": 0}, {"order": "spins opposed in all of the Eu–Eu pairs at 4.44 Å and none at 5.05 Å", "energy_meV_per_magnetic_atom": 0.1}, {"order": "spins opposed in none of the Eu–Eu pairs at 4.44 Å and half at 5.05 Å", "energy_meV_per_magnetic_atom": 0.2}, {"order": "spins opposed in all of the Eu–Eu pairs at 4.44 Å and half at 5.05 Å", "energy_meV_per_magnetic_atom": 0.3}]}, "ground_state": {"method": "r²SCAN", "program": "dft", "energy_above_hull_meV_per_atom": 0}, "notes_on_the_results": {"notes": ["By their coarse meshes of k-points, the list's energies can be several meV off.", "The lowest orders that were compared lie within 1 meV per magnetic atom of each other, so in this method the crystal would order only below about 10 K, if at all, unless other pairs of spins couple more strongly.", "The magnetic order is undecided, since the lowest states are too close to rank with confidence. One of them has opposed spins and no net moment, and the values are for another.", "This is the lowest state found from ten collinear starts. The list's distances and energies, per Eu, are from rougher runs with fewer k-points, on the structure relaxed from parallel spins. With the full k-points, and relaxed only where that promised a gain, the best other state lies 0.1 meV per Eu higher. The gap depends on the order: in r²SCAN and on the same k-points, another state, with opposed spins and no net moment, has a gap that is 0.11 eV wider. The list leaves out further states, from +0.3 up."]}}